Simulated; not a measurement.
{"series": "Thermal ALD on CoAl(110) from Co2(CO)8", "what_changes": "the co-reactant", "about": "These values are gathered from the members' own records, and the series may have further members that aren't given here. A pair of members is compared in the methods that have both. The methods disagree on it if two put it in opposite orders, each by more than any stated margin, and it's otherwise too close to tell if one is within that margin. Signs are counted likewise. A percentage is null where the mean size is within the margin. Agreement between methods doesn't show that they're right.", "quantities": [{"quantity": "the width of the film's window of self-limited growth up to 400 °C, in K (25 for each temperature in it)", "methods_and_checks": ["Our own mean-field simulations of thermal ALD on one face of the film, every 25 °C from 50 to 650 °C, with rate constants from plane-wave DFT: rev-vdW-DF2's structures and vibrations, and each functional's single points. Doses are 10 Pa of the precursor for 2 s and 100 Pa of each co-reactant for 10 s. optB88-vdW is close kin to rev-vdW-DF2, and RPBE has no dispersion, which can give a molecule a false barrier to landing. The model has only the film's own surface and buries free carbon only where a quantity says so, so it can miss the decomposition that ends a real window. It assumes that by-products never return, so that an uphill cycle can run, that a dose of Si or B limits itself, and that just one layer of a compound film can react in a cycle, and mixes freely. It also assumes that H and a co-reactant's own species don't crowd the precursor's, though in DFT's layers they do. Many windows rest on that, so a note gives rev-vdW-DF2's value with shared crowding where it differs. Each cycle has its own list of steps, whose choice can change a carbon-bearing precursor's growth hundreds of times, and decide whether there is any. A full layer can jam, since a step's products need their whole size in it, which can give a false lack of growth. Growth can be very sensitive to those sizes: making one residue 7% smaller cut one cycle's a hundredfold, and giving fragments that differ only in H their own sizes, in place of one, moved some onsets by over 200 K, in several functionals alike. Growth counts as the film's where it's near its composition, the precursor doesn't go on depositing with its residues, and no one foreign solid stays favoured, with over one atom a nm² of its foreign elements on the face, through all the doses (in unlimited growth, the precursor's) of the last cycle, or of most of the last ones where they swing. One usually is after some dose, so a real film may be impure. Growth doesn't count as self-limited where a longer dose of the precursor, or of a co-reactant with Al or Zn, was found to raise the deposit steeply, to several layers. All four functionals put every checked deposition from a halide, a carbonyl or RuO4 too far uphill, by about half of its enthalpy's mean size, so a lack of growth, or etching, may be false even where they agree. This model missed our pass mark against published processes (70% of each outcome right, and temperatures within 50 K, better than guessing their median and 75% in order). So did an earlier version, whose cases guided its changes. It ran at its own doses, on flat faces, and is fitted to no case, but wasn't built blind to any. Growth counted, self-limited or not, at any temperature that the paper tried, unless one foreign solid stayed favoured. The figures are rev-vdW-DF2's. Its new cases are too few for a pass. Of 6 processes that grew the metal, it grew it in 3, but all of those are just old cases with one more dose. In 6 that grew an oxide or a nitride, it grew no metal, but nothing else either. For 7 precursors, its temperatures of decomposition were a mean 219 K from the published ones (42% of the absolute temperature; +162 K with its sign), or 120 K (23%; +40 K) if their carbon can become graphite, against 85 K for guessing their median. Many of the published ones are only upper bounds, and one is disputed. On the old cases, which are no test of the changes, it grew the metal in 19 of the 24 that did (RPBE in 4, and rev-vdW-DF2 in 2 if every adsorbate crowds every other), and wrongly in 3 of the 11 that didn't. It was off by 78 K (16%; +58 K) in 18 lowest reported temperatures of growth, against 47 K for guessing, and by 267 K (50%; +255 K) in 8 of decomposition, or 126 K (24%; +37 K) with graphite, against 86 K. Temperatures outside 50 to 650 °C count as those ends, and without graphite 9 of the 15 precursors didn't decompose below 650 °C. Most of the processes that grew the metal burn the ligands of Ru, Rh or Ir, and none confirms the model's growth from a chloride, or of a silicide or an aluminide. The model also missed our pass mark on published processes for Co, Cu, Ni, Pt, W and four nitrides, with no silicide or aluminide among them. They were listed beforehand, but the model was then changed after runs on closely related cycles, and a few weren't calculated. In rev-vdW-DF2 it grew the metal in 13 of 15 that did (7 if every adsorbate crowds every other, and 4 in RPBE), though two of those were only a Cu precursor's own decomposition. The count stayed at 13 until more of nitrogen's steps were added, which made it 14, but that came after these results had been seen, so the gain is no test. It grew the metal in just 2 of 12 more that had been set aside as poorer tests. It grew a conducting nitride in 2 of 10 that did, and only from 450 °C. Of 28 that gave an oxide, another nitride or nothing, it wrongly grew the conductor in 11 (4 with that crowding), and nothing in 14. With O₂ or O₃ as the only co-reactant, all 12 processes of Co, Cu, Ni and W really gave oxides, but it gave the metal in 7. It was off by a mean 122 K (23% of the absolute temperature; +89 K with its sign) in 11 lowest reported temperatures of growth, most of all on the nitrides, against 79 K for guessing their median. In 11 temperatures of decomposition, many only bounds and none on Cu or Ni, it was off by 264 K (51%; +264 K), or 135 K (26%; +84 K) with graphite, against 66 K. Those figures count as 650 °C the 2 that didn't grow below that, and the 7 that didn't decompose (1 with graphite)."], "members": [{"member": "Al(C2H5)3", "note": "Any metal from the precursor by itself grows at this compound face's rates, though it would soon cover the face, so such growth may be false. The precursor's carbon has no sink in the model's main runs, so any that stays shuts the face, and limits the growth by assumption. A lack of deposition by the precursor alone, or a window's upper end, is therefore no sign that it's stable. In the other limit, if its carbon can also become graphite with no barrier, which may be too easy, the precursor alone first goes on depositing at 75 °C in rev-vdW-DF2. Only bare C atoms and chains become graphite, so any other fragments can jam the face, and delay that by over 100 K.", "rev-vdW-DF2": 0.0, "r²SCAN+rVV10": 0.0, "optB88-vdW": 0.0, "RPBE": 0.0}, {"member": "Al(CH3)2Cl and then H2", "note": "Any metal from the precursor by itself grows at this compound face's rates, though it would soon cover the face, so such growth may be false. The precursor's carbon has no sink in the model's main runs, so any that stays shuts the face, and limits the growth by assumption. A lack of deposition by the precursor alone, or a window's upper end, is therefore no sign that it's stable. In the other limit, if its carbon can also become graphite with no barrier, which may be too easy, the precursor alone first goes on depositing at 75 °C in rev-vdW-DF2. Only bare C atoms and chains become graphite, so any other fragments can jam the face, and delay that by over 100 K.", "rev-vdW-DF2": 0.0, "r²SCAN+rVV10": 0.0, "optB88-vdW": 0.0, "RPBE": 0.0}, {"member": "Al(CH3)3", "note": "Any metal from the precursor by itself grows at this compound face's rates, though it would soon cover the face, so such growth may be false. The precursor's carbon has no sink in the model's main runs, so any that stays shuts the face, and limits the growth by assumption. A lack of deposition by the precursor alone, or a window's upper end, is therefore no sign that it's stable. In the other limit, if its carbon can also become graphite with no barrier, which may be too easy, the precursor alone first goes on depositing at 75 °C in rev-vdW-DF2. Only bare C atoms and chains become graphite, so any other fragments can jam the face, and delay that by over 100 K.", "rev-vdW-DF2": 0.0, "r²SCAN+rVV10": 0.0, "optB88-vdW": 0.0, "RPBE": 0.0}, {"member": "Al(CH3)3 and then H2", "note": "Any metal from the precursor by itself grows at this compound face's rates, though it would soon cover the face, so such growth may be false. The precursor's carbon has no sink in the model's main runs, so any that stays shuts the face, and limits the growth by assumption. A lack of deposition by the precursor alone, or a window's upper end, is therefore no sign that it's stable. In the other limit, if its carbon can also become graphite with no barrier, which may be too easy, the precursor alone first goes on depositing at 75 °C in rev-vdW-DF2. Only bare C atoms and chains become graphite, so any other fragments can jam the face, and delay that by over 100 K.", "rev-vdW-DF2": 0.0, "r²SCAN+rVV10": 0.0, "optB88-vdW": 0.0, "RPBE": 0.0}, {"member": "Al(CH3CH(CH2)CH3)3", "note": "Any metal from the precursor by itself grows at this compound face's rates, though it would soon cover the face, so such growth may be false. The precursor's carbon has no sink in the model's main runs, so any that stays shuts the face, and limits the growth by assumption. A lack of deposition by the precursor alone, or a window's upper end, is therefore no sign that it's stable. In the other limit, if its carbon can also become graphite with no barrier, which may be too easy, the precursor alone first goes on depositing at 75 °C in rev-vdW-DF2. Only bare C atoms and chains become graphite, so any other fragments can jam the face, and delay that by over 100 K.", "rev-vdW-DF2": 0.0, "r²SCAN+rVV10": 0.0, "optB88-vdW": 0.0, "RPBE": 0.0}, {"member": "Al(N(CH3)2)3 and then H2", "note": "Any metal from the precursor by itself grows at this compound face's rates, though it would soon cover the face, so such growth may be false. The precursor's carbon has no sink in the model's main runs, so any that stays shuts the face, and limits the growth by assumption. A lack of deposition by the precursor alone, or a window's upper end, is therefore no sign that it's stable. In the other limit, if its carbon can also become graphite with no barrier, which may be too easy, the precursor alone first goes on depositing at 75 °C in rev-vdW-DF2. Only bare C atoms and chains become graphite, so any other fragments can jam the face, and delay that by over 100 K.", "rev-vdW-DF2": 0.0, "r²SCAN+rVV10": 0.0, "optB88-vdW": 0.0, "RPBE": 0.0}, {"member": "AlCl3 and then H2", "note": "Any metal from the precursor by itself grows at this compound face's rates, though it would soon cover the face, so such growth may be false. The precursor's carbon has no sink in the model's main runs, so any that stays shuts the face, and limits the growth by assumption. A lack of deposition by the precursor alone, or a window's upper end, is therefore no sign that it's stable. In the other limit, if its carbon can also become graphite with no barrier, which may be too easy, the precursor alone first goes on depositing at 75 °C in rev-vdW-DF2. Only bare C atoms and chains become graphite, so any other fragments can jam the face, and delay that by over 100 K.", "rev-vdW-DF2": 0.0, "r²SCAN+rVV10": 0.0, "optB88-vdW": 0.0, "RPBE": 0.0}, {"member": "AlH(CH3)2", "note": "Any metal from the precursor by itself grows at this compound face's rates, though it would soon cover the face, so such growth may be false. The precursor's carbon has no sink in the model's main runs, so any that stays shuts the face, and limits the growth by assumption. A lack of deposition by the precursor alone, or a window's upper end, is therefore no sign that it's stable. In the other limit, if its carbon can also become graphite with no barrier, which may be too easy, the precursor alone first goes on depositing at 75 °C in rev-vdW-DF2. Only bare C atoms and chains become graphite, so any other fragments can jam the face, and delay that by over 100 K.", "rev-vdW-DF2": 0.0, "r²SCAN+rVV10": 0.0, "optB88-vdW": 0.0, "RPBE": 0.0}, {"member": "AlH3(N(CH3)3)", "note": "Any metal from the precursor by itself grows at this compound face's rates, though it would soon cover the face, so such growth may be false. The precursor's carbon has no sink in the model's main runs, so any that stays shuts the face, and limits the growth by assumption. A lack of deposition by the precursor alone, or a window's upper end, is therefore no sign that it's stable. In the other limit, if its carbon can also become graphite with no barrier, which may be too easy, the precursor alone first goes on depositing at 75 °C in rev-vdW-DF2. Only bare C atoms and chains become graphite, so any other fragments can jam the face, and delay that by over 100 K.", "rev-vdW-DF2": 0.0, "r²SCAN+rVV10": 0.0, "optB88-vdW": 0.0, "RPBE": 0.0}, {"member": "AlI3 and then H2", "note": "Any metal from the precursor by itself grows at this compound face's rates, though it would soon cover the face, so such growth may be false. The precursor's carbon has no sink in the model's main runs, so any that stays shuts the face, and limits the growth by assumption. A lack of deposition by the precursor alone, or a window's upper end, is therefore no sign that it's stable. In the other limit, if its carbon can also become graphite with no barrier, which may be too easy, the precursor alone first goes on depositing at 75 °C in rev-vdW-DF2. Only bare C atoms and chains become graphite, so any other fragments can jam the face, and delay that by over 100 K.", "rev-vdW-DF2": 0.0, "r²SCAN+rVV10": 0.0, "optB88-vdW": 0.0, "RPBE": 0.0}], "agreement": {"margin": 25.0, "all methods but RPBE": {"on_each_member's_sign": {"agree": 0, "disagree": 0, "too_close_to_tell": 10}, "on_each_pair's_order": {"agree": 0, "disagree": 0, "too_close_to_tell": 45}}, "all methods": {"on_each_member's_sign": {"agree": 0, "disagree": 0, "too_close_to_tell": 10}, "on_each_pair's_order": {"agree": 0, "disagree": 0, "too_close_to_tell": 45}}, "r²SCAN+rVV10 against rev-vdW-DF2": {"on_each_member's_sign": {"agree": 0, "disagree": 0, "too_close_to_tell": 10}, "on_each_pair's_order": {"agree": 0, "disagree": 0, "too_close_to_tell": 45}, "mean_difference": 0.0, "mean_absolute_difference_as_percent_of_the_mean_size": null, "mean_absolute_difference_in_changes_between_members_as_percent_of_their_mean_size": null}, "optB88-vdW against rev-vdW-DF2": {"on_each_member's_sign": {"agree": 0, "disagree": 0, "too_close_to_tell": 10}, "on_each_pair's_order": {"agree": 0, "disagree": 0, "too_close_to_tell": 45}, "mean_difference": 0.0, "mean_absolute_difference_as_percent_of_the_mean_size": null, "mean_absolute_difference_in_changes_between_members_as_percent_of_their_mean_size": null}, "RPBE against rev-vdW-DF2": {"on_each_member's_sign": {"agree": 0, "disagree": 0, "too_close_to_tell": 10}, "on_each_pair's_order": {"agree": 0, "disagree": 0, "too_close_to_tell": 45}, "mean_difference": 0.0, "mean_absolute_difference_as_percent_of_the_mean_size": null, "mean_absolute_difference_in_changes_between_members_as_percent_of_their_mean_size": null}}}]}